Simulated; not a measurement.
{"formula": "Y5AlSn2", "space_group": "I4/mcm", "property": "Bader charges", "method": {"name": "r²SCAN, with Bader's analysis of the density", "program": "our DFT code", "known_error": "In our tests on over 100 crystals, our DFT code's and VASP's mean charges of an element differed by 0.01 e in the median, and by about 0.3 e at most, in perchlorates, where our DFT code's match a calculation with all the electrons."}, "notes": ["Sites are numbered by element in the order of the structure's list, and are given only where an element's atoms differ by 0.05 e or more.", "A Bader charge is not an oxidation state: in a salt it's usually smaller, and in an alloy it also counts how the atoms share the space.", "Our own script averages the atoms' charges, and gives any maximum of the density on a bond between two like atoms of a non-metal or metalloid to those atoms.", "The values leave out spin–orbit coupling."], "caution": "Some of these results are doubtful; see the notes after them.", "structure": {"cell": {"a": 8.053, "c": 14.057}, "sites": [["Y", "4c", 0, 0, 0], ["Y", "16l", 0.1631, 0.6631, 0.1488], ["Al", "4a", 0, 0, 0.25], ["Sn", "8h", 0.3616, 0.8616, 0]], "relaxed_in": "r²SCAN", "starting_structure": "a guess, made by putting other elements into a known structure and scaling its cell"}, "values": {"mean_charges_e": null}, "ground_state": {"method": "r²SCAN", "program": "our DFT code", "energy_above_hull_meV_per_atom": 97, "magnetic_order": "ferromagnetic", "kind_of_order_is_decided_in_this_method": false}, "notes_on_the_results": {"notes": ["A run for this analysis departs from the ground state's: a moment differs by 0.19 μB. So one of the two isn't converged, or they are in different states. For that reason its figures, which follow, don't count as the crystal's values.", "Bader charges, in e, as each element's mean: Y +1.36, Al −2.49 and Sn −2.05.", "The density has maxima away from the nuclei, whose 0.22 electrons per formula unit belong to no atom.", "Where an element's atoms differ, their charges by site are: Y1 +1.48 and Y2 +1.33.", "The atoms' regions have mean volumes, in Å³, of: Y 20.4, Al 46.0 and Sn 38.7.", "The remaining notes are on the crystal's structure and ground state.", "The magnetic order is undecided, since a rougher run with opposed spins, which are slight within the atomic spheres, ended near or below parallel spins and wasn't followed up. DFT often gives a metal weak moments that the real one lacks, so this one's may not be real."]}, "run_times": {"this_property": ["Our DFT code, r²SCAN single point with Bader charges, 2 runs (16 atoms, 200 k-points, spin-polarised): 65 to 68 s each on 16 vCPUs (Intel Xeon)."]}}